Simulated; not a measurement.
{"step": "CO2* → CO* + O*", "face": "Ir(211)", "method": "r²SCAN+rVV10 single points in two plane-wave PAW programs, our DFT code and VASP 6.6.1 (at 600 eV, mostly on its GW or hard potentials, with real-space projectors and from a rough start in RPBE), on a saddle and the minima on its two sides, as rev-vdW-DF2 made them from a learned potential's path. They share the slab of 72 atoms, the k-mesh and the smearing. Both values are without spin, so that they can be compared. rev-vdW-DF2 found no moment at the saddle, though r²SCAN may have a lower, magnetic state. The minima needn't be the lowest states of the reactants and products, and a star marks what is adsorbed. This tests the programs, and says nothing of the functional's own error.", "bonded": {"before": "C to 1 Ir; O to 2 Ir", "top": "C to 1 Ir; O to 2 Ir", "after": "C to 1 Ir; O to 2 Ir"}, "top_above_the_minimum_before_it_eV": {"our DFT code": 0.11, "VASP": 0.112, "difference": "0.002 eV, 1.8% of their mean size"}, "top_above_the_minimum_after_it_eV": {"our DFT code": 1.298, "VASP": 1.293, "difference": "0.005 eV, 0.4% of their mean size"}, "run_times": ["r²SCAN+rVV10 single point on a slab in our DFT code, with a search for lower electronic states, 3 runs (75 atoms): 215 to 409 s each on 16 vCPUs (AMD EPYC, Intel Xeon)."]}